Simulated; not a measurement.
{"series": "Ordered monolayers: R = butyl; bare Al(111); 4.15 molecules per nm²", "what_changes": "the head", "about": "These values are gathered from the members' own records, and the series may have further members that aren't given here. A pair of members is compared in the methods that have both. The methods disagree on it if two put it in opposite orders, each by more than any stated margin, and it's otherwise too close to tell if one is within that margin. Signs are counted likewise. A percentage is null where the mean size is within the margin. Agreement between methods doesn't show that they're right.", "quantities": [{"quantity": "the energy of the equation, per molecule, in eV", "methods_and_checks": ["Plane-wave PAW DFT in VASP 6.6.1, at 0 K with no vibrations. rev-vdW-DF2 relaxed the structures, and r²SCAN+rVV10, optB88-vdW and BEEF-vdW are single points on those. This slab is thin: in single points with six more planes, three layers bound 0.05 to 0.14 eV (3 to 4%) more weakly, and their changes of work function were up to 0.1 eV (8%) more negative. These calculations missed our marks against measured monolayers, as their changes of work function are off by 69 to 87%, mostly too negative, and their energies are unchecked. A second, harder search of 55 random layers found a packing over 0.1 eV lower for 3 of them, by up to 0.3 eV (16%). It moved their changes of work function, which depend strongly on the packing, by about 0.14 eV (12%) on average, and by up to 1.6 eV."], "members": [{"member": "R–COOH → RCOO* + ½ H₂", "rev-vdW-DF2": -2.03, "r²SCAN+rVV10": -2.02, "optB88-vdW": -2.29, "BEEF-vdW": -1.88}, {"member": "R–C≡CH → RCC* + ½ H₂", "rev-vdW-DF2": -0.81, "r²SCAN+rVV10": -0.75, "optB88-vdW": -1.01, "BEEF-vdW": -0.62}, {"member": "R–NH₂ → RNH₂*", "rev-vdW-DF2": -0.91, "r²SCAN+rVV10": -0.9, "optB88-vdW": -1.01, "BEEF-vdW": -0.67}, {"member": "R–OH → RO* + ½ H₂", "rev-vdW-DF2": -1.44, "r²SCAN+rVV10": -1.37, "optB88-vdW": -1.67, "BEEF-vdW": -1.25}, {"member": "R–PO(OH)₂ → RPO₃* + H₂", "note": "The molecules have pulled 1 Al a cell out of the face, so they may go on to etch it.", "rev-vdW-DF2": -3.83, "r²SCAN+rVV10": -3.84, "optB88-vdW": -4.29, "BEEF-vdW": -3.61}, {"member": "R–PO(OH)₂ → RPO₃H* + ½ H₂", "rev-vdW-DF2": -2.77, "r²SCAN+rVV10": -2.77, "optB88-vdW": -3.08, "BEEF-vdW": -2.48}, {"member": "R–SH → RS* + ½ H₂", "rev-vdW-DF2": -1.48, "r²SCAN+rVV10": -1.4, "optB88-vdW": -1.63, "BEEF-vdW": -1.25}, {"member": "R–SO₃H → RSO₃* + ½ H₂", "rev-vdW-DF2": -2.42, "r²SCAN+rVV10": -2.44, "optB88-vdW": -2.72, "BEEF-vdW": -2.21}], "agreement": {"margin": 0.1, "all methods": {"on_each_member's_sign": {"agree": 8, "disagree": 0}, "on_each_pair's_order": {"agree": 26, "disagree": 0, "too_close_to_tell": 2}}, "r²SCAN+rVV10 against rev-vdW-DF2": {"on_each_member's_sign": {"agree": 8, "disagree": 0}, "on_each_pair's_order": {"agree": 26, "disagree": 0, "too_close_to_tell": 2}, "mean_difference": 0.025, "mean_absolute_difference_as_percent_of_the_mean_size": 1.7, "mean_absolute_difference_in_changes_between_members_as_percent_of_their_mean_size": 3.8}, "optB88-vdW against rev-vdW-DF2": {"on_each_member's_sign": {"agree": 8, "disagree": 0}, "on_each_pair's_order": {"agree": 26, "disagree": 0, "too_close_to_tell": 2}, "mean_difference": -0.251, "mean_absolute_difference_as_percent_of_the_mean_size": 12.8, "mean_absolute_difference_in_changes_between_members_as_percent_of_their_mean_size": 10.8}, "BEEF-vdW against rev-vdW-DF2": {"on_each_member's_sign": {"agree": 8, "disagree": 0}, "on_each_pair's_order": {"agree": 26, "disagree": 0, "too_close_to_tell": 2}, "mean_difference": 0.215, "mean_absolute_difference_as_percent_of_the_mean_size": 11.0, "mean_absolute_difference_in_changes_between_members_as_percent_of_their_mean_size": 4.0}}}, {"quantity": "the change of work function, in eV"}]}